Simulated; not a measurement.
{"film": "amorphous Ga–Zn oxide (Ga:Zn = 1:2)", "defect": "an oxygen vacancy", "series": "Oxygen vacancies in amorphous Ga–Zn oxide (Ga:Zn = 1:2), from site to site", "method": "Plane-wave PAW DFT in our DFT code, at the one k-point (¼, ¼, ¼) and at the film's own fixed lattice. r²SCAN found the structures, with the middle of a smooth cutoff at 330 eV in the searches and then at 540 eV. HSE06, DD-PBE0 and HISS are single points at those structures, at 510 eV. DD-PBE0 has 1/ε∞ = 0.302 of exact exchange, by the film's calculated ε∞, and HISS is a double range-separated hybrid. An even number of electrons was relaxed without spin, and then tested for a lower magnetic state in r²SCAN, but in the hybrids only at saddles with a narrow gap. \"HSE06, relaxed\" is no single point, but has each structure converged again in HSE06. At each charge DFT relaxed starting structures about the site, and for a full shell that stayed there a learned potential proposed more. The lowest form at the site was taken, which needn't be the lowest in the cell. Where hops were searched, it then settled, step by step, into any lower minimum that it reaches with its electrons kept, either over less than 0.2 eV or, if that minimum is no hop away, by a way no higher than its lowest hop. Values are for the settled form unless they say otherwise. A vacancy lies at that O site of the perfect film which is left over when all O are matched to those by the least movement, so it can move while trapped electrons stay on some of the same metals. An ionised one often settles at another site, and its main level then includes that move. Annealing, which wasn't done, would let an ionised one find lower sites and the glass close up further about it, and so raise its levels. A hop moves an O or H by over 1.5 Å to another site, or changes what an H is bonded to. It keeps any trapped electrons at every minimum and saddle on its way, and in r²SCAN has a barrier back of at least 0.15 eV. Its barrier is r²SCAN's highest saddle over the start, with no zero-point energy or correction for images. Where it has several, those within 0.1 eV of that one were tested too, and some lower ones, as where its prefactor is large. Its rate adds the waiting time over any of them that lengthens the wait by a quarter or more in some method. An untested one may still be the slowest. A rate is along that one way, and counts no time in any minimum but the start. A hop's end may fall further. A single hop may be undone, so these aren't the activation energies of diffusion. Climbing-image nudged elastic bands (NEBs) ran towards the likeliest neighbouring minima. A saddle was sought at each hump, and any that converged was relaxed down both sides, until saddles, or NEBs with no hump, joined the two ends, or a few rounds had run. The lowest hops found are given, with each sort of end in turn. Rates are from harmonic transition-state theory with quantum modes and no thermal expansion, times Skodje and Truhlar's tunnelling factor for a parabolic barrier. A prefactor is one saddle's rate divided by exp(−barrier/kT), so it includes the zero-point energy, which the barrier leaves out. Every method's rate has r²SCAN's prefactor, in which any other mode within 15 cm⁻¹ of zero counts as 15. The modes are the whole cell's, at the lower cutoff. Structures and charges are r²SCAN's. In, Ga and Zn count as bonded to O within 2.65, 2.35 and 2.5 Å, and to H within 2.45, 2.2 and 2.25. A bond to O is broken or made if it passes that by 0.15 Å on both sides. Coordinates are in Å from the O, the vacant site, the H or the middle of two H.", "film's_making": "The film is modelled by 7 cubic, periodic and stoichiometric cells of 156 atoms, with no surface and no hydrogen of their own. A learned potential cooled each from a melt, at 30 K/ps from 1,900 to 700 K, at no pressure. Most compositions were cooled more slowly, but those like this one then tend to crystallise. 1 more of this film's cells was dropped for beginning to crystallise. r²SCAN relaxed the cells to zero pressure, though a cube keeps a shear stress of about 1 GPa, and aged them: it put a vacancy (neutral, and +2) or a proton at each O, or a hydride beside each metal atom, relaxed, undid that and relaxed again, and kept any form that was over 0.04 eV lower with no O–O or metal–metal bond. A wider search can still find lower ones. A sputtered or ALD film isn't made so, and its structure may differ.", "known_errors": "At 34 sites r²SCAN's search was repeated with twice the effort and another seed. Of their 50 lowest barriers, 37 stayed within 0.05 eV. The rest moved by a median of 24%, and three several-fold, mostly as the defect began in another form. At the full cutoff and with opposite finite differences, 12 hops' r²SCAN prefactors moved by 0.08 of a decade (root mean square; 20%), but the harmonic approximation itself wasn't tested. Converged again in cells eight times as large, in r²SCAN at the lower cutoff, 61 barriers moved by 0.10 eV (root mean square; 12% of their mean), and most where the defect rearranges the film widely. Nine more had saddles whose filled level lay over r²SCAN's conduction edge or within 0.3 eV of it, and at least four of those ionised. Even with their electrons kept at the defect, the nine fell by 25% on average (17% in HSE06 at those structures), and two by over 75%. At the same structures, 31 r²SCAN barriers differed in VASP by 0.05 eV (root mean square; 6%). Against the RPA at the same structures, 36 barriers of defects with H were on average 12% lower in r²SCAN, and 7 to 8% in HSE06 and DD-PBE0, while HISS's scattered by 12%. For 24 of bare vacancies, the root mean square difference was 5% in HSE06 and DD-PBE0, 10% in r²SCAN and 14% in HISS. ", "lab_check": "We found no measured barrier or rate that is known to be this defect's, so these values are unchecked. Models of films' anneals and transistors' drift that were built on like calculations have missed their tests against measurements.", "cell": {"atoms": "Ga24 Zn48 O84", "side_Å": 12.62, "film's_density_g/cm³": 5.14}, "site": "cell 7, site 137 (Zn4), an O that was chosen at random, apart from its cell's others", "note_on_the_runs": "A run of rough relaxations has up to four, with the time of all and the steps of the longest.", "run_times": ["rough r²SCAN relaxations of a search, in our DFT code, 11 runs (155 atoms): 193 to 1,377 s each on 4 vCPUs (AMD EPYC, Intel Xeon).", "rough r²SCAN bands, with their saddles and descents, in our DFT code, 76 runs (155 atoms): 174 to 4,836 s each on 4 vCPUs (AMD EPYC, Intel Xeon).", "rough r²SCAN bands, with their saddles and descents, in our DFT code, 11 runs (155 atoms): 251 to 1,412 s each on 8 vCPUs (AMD EPYC, AMD EPYC 9755, Intel Xeon).", "a rough r²SCAN saddle and its descents, in our DFT code (155 atoms): 272 s on 4 vCPUs (AMD EPYC).", "r²SCAN saddle search and single point, in our DFT code, 6 runs (155 atoms): 154 to 261 s each on 8 vCPUs (AMD EPYC, AMD EPYC 9755).", "single points in HSE06, DD-PBE0, HISS, with the search for lower states, in our DFT code, 9 runs (155 atoms): 36 to 62 s each on one H100.", "HSE06 saddle search and single point, in our DFT code, 5 runs (155 atoms): 22 to 71 s each on one H100.", "r²SCAN relaxation and single point, in our DFT code, 5 runs (155 atoms): 139 to 756 s each on 8 vCPUs (AMD EPYC, AMD EPYC 9755, Intel Xeon).", "HSE06 relaxation and single point, in our DFT code, 4 runs (155 atoms): 19 to 23 s each on one H100.", "the whole cell's rough r²SCAN force constants, by finite differences, in our DFT code, 12 runs (155 atoms): 145 to 207 s each on one H100.", "single points in HSE06, DD-PBE0, HISS, with the search for lower states, in our DFT code (155 atoms): 882 s on 16 vCPUs (AMD EPYC).", "HSE06 relaxation and single point, in our DFT code (155 atoms): 1,340 s on 16 vCPUs (AMD EPYC 9755).", "single points in r²SCAN, HSE06, DD-PBE0, HISS, with the search for lower states, in our DFT code, 7 runs (155 atoms): 37 to 46 s each on one H100."]}